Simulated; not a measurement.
{"material": "Pnnm Bi₂O₂S(021) on P3₁21 Te(10-10)", "family": "junctions of semiconductors and insulators", "design": {"substrate": "Te", "film": "Bi2O2S", "fit": 1}, "method": "One abrupt interface between two stoichiometric slabs in vacuum, at 0 K, with the film strained to the substrate. Indices are on the axes of each space group's standard setting. Each crystal was relaxed beforehand in r²SCAN+rVV10 in VASP. The learned potential PET-MAD ranked its faces and endings, and with D3 chose the arrangement, and but for magnetic metals and some other magnets set the film's thinning and inner displacements and each slab's far face, which DFT holds as they are. r²SCAN+rVV10 in our DFT code (PAW, 480 eV, dipole correction) relaxed up to 6 Å on each side of the interface, and the same atoms of each slab alone, for up to three pairs of endings. The values are those of the pair with the highest work of separation less the cost of its two cuts, which is the potential's less what the bare slabs gain in DFT. Band edges are those of the unstrained bulk crystals in HSE06, plus any spin–orbit shift, lined up by the atoms' potentials in each slab's middle, and followed to the interface along any field there. The spin–orbit shifts of Te and Bi₂O₂S are HSE06's own, on that build. They're how far the whole zone's edges move, against the mean potential, when the coupling is turned on.", "check_against_measurements": {"summary": "The valence offsets were compared with published measurements on 103 pairs, whatever face was measured, and the conduction offsets on 40, many of them derived from measured gaps. They were 0.91 and 0.93 eV off (root mean square). Half of the valence offsets were within 0.38 eV, but 19 missed by over 1 eV, and the worst by 3.9 eV. Sorted afterwards, those with a face that is said to be made neutral by a partly filled plane, or with a warning of a field, did no better than predicting no change, and those with a gap of over 6 eV were about 1.2 eV off. The work and the dipole are unchecked. About a fifth of the library was added after this comparison: most of its magnets, ordered alloys and semimetals, every crystal of over 24 atoms, and those with Pr, Nd or a noble gas.", "properties": {"valence offset": {"bar": "missed, with a mean error in a change of 0.92 eV, against a bar of 0.35 and 1.76 for predicting no change", "least_change_taken_as_resolved": "0.95 eV"}, "conduction offset": {"bar": "missed, with a mean error in a change of 0.70 eV, against a bar of 0.35 and 1.42 for predicting no change", "least_change_taken_as_resolved": "0.95 eV"}}}, "warnings": ["Nothing tests how far the two crystals would react in time, or whether this interface could be grown. Other faces, endings or oxygen contents can give very different values."], "caution": "Some of these results are doubtful; see the notes after them.", "substrate": {"formula": "Te", "space_group": "P3_121", "lattice_lengths_A": [4.467, 4.467, 5.95], "face": "(10-10)", "cells_in_the_ending": 1, "outer_planes_before_relaxing": "Te, Te at 1.0 Å, Te at 2.1 Å", "hse06_gap_eV": 0.36, "r2scan_rvv10_gap_without_spin_orbit_coupling_eV": 0.34, "spin_orbit_coupling_included": true, "bare_ionisation_energy_eV": 4.66, "bare_electron_affinity_eV": 4.31}, "film": {"formula": "Bi2O2S", "space_group": "Pnnm", "lattice_lengths_A": [3.871, 11.922, 3.836], "face": "(021)", "cells_in_the_ending": 1, "outer_planes_before_relaxing": "Bi, O₂S at 0.7 Å, Bi₂ at 1.5 Å, O₂S at 2.3 Å (the cut goes through a plane of Bi₂, and leaves it partly filled, with Bi)", "on_the_relaxed_bare_face": "each element's outermost atom lies at a depth of 0.0 Å for Bi, 0.4 Å for O and 0.7 Å for S", "note": "The lattice lengths are the unstrained crystal's, and the bare levels the strained film's.", "hse06_gap_eV": 1.23, "r2scan_rvv10_gap_without_spin_orbit_coupling_eV": 1.17, "spin_orbit_coupling_included": true, "bare_ionisation_energy_eV": 5.42, "bare_electron_affinity_eV": 4.19}, "fit": "2 cells of Bi₂O₂S(021) on 4 of Te(10-10), with [100] along [1-21-3], in 106.3 Å² and 212 atoms; the film is strained by +1.3% and −4.3% in the plane and +1.5% along its normal", "values": {"valence_offset_eV": -0.91, "conduction_offset_eV": -0.04, "work_of_separation_J_per_m2": 0.3, "shortest_distance_across_A": 2.91, "interface_dipole_eV": -0.16, "alignment": "between types I and II, as the two conduction edges are nearly level"}, "standard_errors": {}, "definitions": {"valence_offset_eV": "The film's valence edge less the substrate's.", "conduction_offset_eV": "The film's conduction edge less the substrate's.", "work_of_separation_J_per_m2": "The energy to part the interface into two relaxed slabs, with the film still strained.", "shortest_distance_across_A": "The shortest distance between an atom of the substrate and one of the film.", "interface_dipole_eV": "How far joining raises the film's levels against the substrate's, from where a common vacuum level puts them."}, "search": ["the learned potential PET-MAD, with D3's dispersion, relaxed 32 placings, and has a work of separation of 0.30 J/m² for this one", "Te ends, before relaxing and in one cell of its face, in Te, Te at 1.0 Å, Te at 2.1 Å", "Bi₂O₂S ends, before relaxing and in one cell of its face, in Bi, O₂S at 0.7 Å, Bi₂ at 1.5 Å, O₂S at 2.3 Å (the cut goes through a plane of Bi₂, and leaves it partly filled, with Bi)"], "other_endings": [], "bonding": "shortest distance across 2.91 Å (O–Te, the film's atom first); contacts within 1.17 times their covalent radii and 0.7 Å of both atoms' shortest: Bi–Te 0.9 per nm² at 3.33 Å", "structure": {"cell_A": [[4.467, 5.95, 0.0], [-13.4, 5.95, 0.0], [0.0, 0.0, 60.48]], "symbols": "Te Te Te Te Te Te Te Te Te Te Te Te Te Te Te Te Te Te Te Te Te Te Te Te Te Te Te Te Te Te Te Te Te Te Te Te Te Te Te Te Te Te Te Te Te Te Te Te Te Te Te Te Te Te Te Te Te Te Te Te Te Te Te Te Te Te Te Te Te Te Te Te Bi O S O Bi Bi O S O Bi Bi O S O Bi Bi O S O Bi Bi O S O Bi Bi O S O Bi Bi O S O Bi Bi O S O Bi Bi O S O Bi Bi O S O Bi Bi O S O Bi Bi O S O Bi Bi O S O Bi Bi O S O Bi Bi O S O Bi Bi O S O Bi Bi O S O Bi Bi O S O Bi Bi O S O Bi Bi O S O Bi Bi O S O Bi Bi O S O Bi Bi O S O Bi Bi O S O Bi Bi O S O Bi Bi O S O Bi Bi O S O Bi Bi O S O Bi", "substrate_atoms": 72, "positions_from_the_learned_potential_A": [[-6.18, 5.84, 7.17], [-7.86, 7.85, 8.08], [-6.12, 9.83, 9.2], [-8.36, 5.94, 11.09], [-5.65, 7.93, 12.1], [-8.34, 9.92, 13.13], [-6.11, 5.95, 14.95], [-7.88, 7.93, 15.97], [-6.11, 9.92, 17.0], [-8.34, 5.95, 18.81], [-5.65, 7.93, 19.84], [-8.34, 9.92, 20.87], [-6.11, 5.95, 22.68], [-7.88, 7.93, 23.71], [-6.17, 9.95, 24.72], [-8.55, 6.17, 26.47], [-5.81, 7.84, 27.45], [-8.41, 10.08, 28.85], [-1.72, 5.84, 7.17], [-3.4, 7.85, 8.08], [-6.12, 3.88, 9.2], [-3.89, 5.94, 11.09], [-1.18, 7.93, 12.1], [-8.34, 3.97, 13.13], [-1.64, 5.95, 14.95], [-3.42, 7.93, 15.97], [-6.11, 3.97, 17.0], [-3.87, 5.95, 18.81], [-1.18, 7.93, 19.84], [-8.34, 3.97, 20.87], [-1.64, 5.95, 22.68], [-3.42, 7.93, 23.71], [-6.13, 3.97, 24.71], [-3.92, 5.88, 26.65], [-1.12, 7.86, 27.82], [-8.33, 3.91, 28.1], [-10.65, 5.84, 7.17], [1.07, 1.9, 8.08], [2.82, 3.88, 9.2], [-12.83, 5.94, 11.09], [-10.12, 7.93, 12.1], [0.59, 3.97, 13.13], [-10.57, 5.95, 14.95], [1.05, 1.98, 15.97], [2.83, 3.97, 17.0], [-12.81, 5.95, 18.81], [-10.12, 7.93, 19.84], [0.59, 3.97, 20.87], [-10.57, 5.95, 22.68], [1.05, 1.98, 23.71], [2.82, 3.97, 24.72], [-12.86, 6.07, 26.78], [-10.18, 8.09, 27.87], [0.49, 3.99, 28.95], [2.75, 5.84, 7.17], [-3.4, 1.9, 8.08], [-1.65, 3.88, 9.2], [0.57, 5.94, 11.09], [-1.18, 1.98, 12.1], [-3.87, 3.97, 13.13], [2.83, 5.95, 14.95], [-3.42, 1.98, 15.97], [-1.64, 3.97, 17.0], [0.59, 5.95, 18.81], [-1.18, 1.98, 19.84], [-3.87, 3.97, 20.87], [2.83, 5.95, 22.68], [-3.42, 1.98, 23.71], [-1.65, 3.96, 24.74], [0.66, 5.89, 26.87], [-1.22, 2.03, 27.9], [-4.14, 4.07, 28.81], [-3.83, 5.09, 53.31], [-5.96, 4.36, 52.83], [-3.36, 2.42, 52.61], [-0.32, 0.15, 52.66], [2.24, 5.22, 51.93], [-7.53, 10.75, 51.67], [-9.56, 9.94, 51.04], [-6.9, 7.82, 50.92], [-4.11, 5.31, 51.16], [-6.22, 4.51, 50.67], [-2.49, 4.04, 50.1], [-4.5, 3.23, 49.42], [-1.54, 1.03, 49.51], [-7.63, 10.84, 49.48], [-9.58, 10.0, 48.69], [-8.02, 6.62, 48.54], [-10.17, 5.8, 47.8], [-5.22, 6.38, 47.8], [-2.5, 4.03, 47.81], [-4.53, 3.16, 47.1], [-0.85, 2.7, 46.85], [-2.84, 1.9, 46.14], [-8.87, 11.69, 46.16], [-8.2, 6.62, 46.2], [-10.19, 5.84, 45.5], [-6.51, 5.38, 45.26], [-8.54, 4.5, 44.53], [-3.59, 5.07, 44.53], [-0.86, 2.72, 44.54], [-2.9, 1.86, 43.82], [0.78, 1.39, 43.58], [-1.2, 0.59, 42.87], [-7.23, 10.38, 42.89], [-6.57, 5.32, 42.92], [-8.55, 4.53, 42.22], [-4.87, 4.07, 41.98], [-6.9, 3.19, 41.25], [-1.95, 3.77, 41.25], [0.77, 1.41, 41.26], [3.2, 6.5, 40.55], [-10.98, 6.04, 40.3], [-8.5, 11.19, 39.59], [-7.83, 6.1, 39.61], [-4.93, 4.01, 39.65], [-6.92, 3.23, 38.95], [-3.24, 2.76, 38.71], [-0.8, 7.83, 37.98], [-0.32, 2.46, 37.98], [-10.99, 6.06, 37.99], [-8.56, 11.14, 37.28], [-7.12, 7.7, 37.03], [-9.11, 6.92, 36.35], [-6.13, 4.8, 36.44], [-3.32, 2.69, 36.4], [-0.91, 7.9, 35.72], [-1.67, 1.49, 35.39], [0.82, 6.54, 34.63], [-12.19, 7.17, 34.53], [-7.11, 7.77, 34.77], [-9.08, 6.92, 34.03], [-5.23, 6.38, 33.42], [-7.4, 5.7, 33.04], [-4.44, 3.54, 33.16], [-1.71, 1.51, 33.01], [0.82, 6.52, 32.39], [0.01, 0.41, 32.09], [2.4, 5.27, 31.44], [-8.15, 8.57, 31.62], [-5.48, 6.56, 31.33], [-7.63, 5.87, 30.85], [-1.6, 8.06, 53.31], [-3.73, 7.34, 52.83], [-1.13, 5.39, 52.61], [1.92, 3.12, 52.66], [0.0, 2.24, 51.93], [-9.76, 7.78, 51.67], [-11.79, 6.97, 51.04], [-9.14, 4.85, 50.92], [-1.88, 8.29, 51.16], [-3.98, 7.49, 50.67], [-0.26, 7.01, 50.1], [-2.26, 6.2, 49.42], [0.69, 4.0, 49.51], [-9.86, 7.87, 49.48], [-11.81, 7.03, 48.69], [-5.79, 9.59, 48.54], [-7.94, 8.78, 47.8], [-7.45, 3.41, 47.8], [-0.27, 7.0, 47.81], [-2.3, 6.14, 47.1], [1.38, 5.67, 46.85], [-0.6, 4.88, 46.14], [-11.1, 8.72, 46.16], [-5.97, 9.6, 46.2], [-7.95, 8.81, 45.5], [-4.28, 8.35, 45.26], [-6.31, 7.47, 44.53], [-1.35, 8.05, 44.53], [1.37, 5.69, 44.54], [-0.66, 4.83, 43.82], [3.01, 4.37, 43.58], [1.03, 3.57, 42.87], [-9.47, 7.41, 42.89], [-4.34, 8.29, 42.92], [-6.32, 7.51, 42.22], [-2.64, 7.05, 41.98], [-4.67, 6.17, 41.25], [0.28, 6.74, 41.25], [3.0, 4.39, 41.26], [0.97, 3.53, 40.55], [-8.75, 9.01, 40.3], [-10.73, 8.21, 39.59], [-5.6, 9.08, 39.61], [-2.7, 6.99, 39.65], [-4.68, 6.2, 38.95], [-1.01, 5.74, 38.71], [-3.04, 4.86, 37.98], [1.92, 5.44, 37.98], [-8.76, 9.03, 37.99], [-10.79, 8.17, 37.28], [-9.35, 4.73, 37.03], [-6.85, 9.92, 36.35], [-3.89, 7.77, 36.45], [-1.08, 5.7, 36.39], [-3.19, 4.96, 35.75], [0.56, 4.46, 35.42], [-1.5, 3.61, 34.68], [-9.9, 10.07, 34.76], [-9.27, 4.76, 34.73], [-6.89, 9.86, 34.04], [-7.62, 3.53, 33.58], [-5.17, 8.64, 33.08], [-2.27, 6.47, 33.21], [0.48, 4.42, 33.1], [-1.84, 3.88, 32.53], [2.16, 3.26, 32.24], [0.43, 2.29, 31.22], [-10.36, 5.59, 31.53], [-7.76, 3.66, 31.41], [-5.41, 8.92, 30.89]], "relaxed_positions_A": [[-6.18, 5.84, 7.17], [-7.86, 7.85, 8.08], [-6.12, 9.83, 9.2], [-8.36, 5.94, 11.09], [-5.65, 7.93, 12.1], [-8.34, 9.92, 13.13], [-6.11, 5.95, 14.95], [-7.88, 7.93, 15.97], [-6.11, 9.92, 17.0], [-8.34, 5.95, 18.81], [-5.65, 7.93, 19.84], [-8.34, 9.92, 20.87], [-6.11, 5.95, 22.68], [-7.88, 7.93, 23.71], [-6.14, 9.96, 24.71], [-8.46, 6.13, 26.44], [-5.85, 7.85, 27.37], [-8.43, 10.06, 28.76], [-1.72, 5.84, 7.17], [-3.4, 7.85, 8.08], [-6.12, 3.88, 9.2], [-3.89, 5.94, 11.09], [-1.18, 7.93, 12.1], [-8.34, 3.97, 13.13], [-1.64, 5.95, 14.95], [-3.42, 7.93, 15.97], [-6.11, 3.97, 17.0], [-3.87, 5.95, 18.81], [-1.18, 7.93, 19.84], [-8.34, 3.97, 20.87], [-1.64, 5.95, 22.68], [-3.42, 7.93, 23.71], [-6.11, 3.97, 24.7], [-3.93, 5.88, 26.6], [-1.2, 7.86, 27.67], [-8.35, 3.9, 28.09], [-10.65, 5.84, 7.17], [1.07, 1.9, 8.08], [2.82, 3.88, 9.2], [-12.83, 5.94, 11.09], [-10.12, 7.93, 12.1], [0.59, 3.97, 13.13], [-10.57, 5.95, 14.95], [1.05, 1.98, 15.97], [2.83, 3.97, 17.0], [-12.81, 5.95, 18.81], [-10.12, 7.93, 19.84], [0.59, 3.97, 20.87], [-10.57, 5.95, 22.68], [1.05, 1.98, 23.71], [2.82, 3.99, 24.72], [-12.85, 6.05, 26.73], [-10.19, 8.06, 27.78], [0.46, 3.97, 28.86], [2.75, 5.84, 7.17], [-3.4, 1.9, 8.08], [-1.65, 3.88, 9.2], [0.57, 5.94, 11.09], [-1.18, 1.98, 12.1], [-3.87, 3.97, 13.13], [2.83, 5.95, 14.95], [-3.42, 1.98, 15.97], [-1.64, 3.97, 17.0], [0.59, 5.95, 18.81], [-1.18, 1.98, 19.84], [-3.87, 3.97, 20.87], [2.83, 5.95, 22.68], [-3.42, 1.98, 23.71], [-1.65, 3.98, 24.73], [0.65, 5.88, 26.82], [-1.27, 2.0, 27.8], [-4.2, 4.06, 28.71], [-3.84, 5.08, 53.31], [-5.97, 4.36, 52.83], [-3.37, 2.41, 52.62], [-0.32, 0.14, 52.67], [2.23, 5.21, 51.93], [-7.53, 10.75, 51.68], [-9.56, 9.94, 51.05], [-6.91, 7.82, 50.92], [-4.12, 5.31, 51.16], [-6.22, 4.51, 50.68], [-2.49, 4.03, 50.1], [-4.5, 3.22, 49.42], [-1.54, 1.02, 49.51], [-7.63, 10.84, 49.49], [-9.58, 10.0, 48.7], [-8.03, 6.61, 48.54], [-10.18, 5.8, 47.81], [-5.22, 6.38, 47.8], [-2.5, 4.02, 47.81], [-4.54, 3.16, 47.1], [-0.86, 2.69, 46.85], [-2.84, 1.9, 46.15], [-8.87, 11.69, 46.16], [-8.21, 6.62, 46.2], [-10.19, 5.83, 45.5], [-6.51, 5.37, 45.26], [-8.54, 4.49, 44.53], [-3.59, 5.07, 44.53], [-0.87, 2.71, 44.54], [-2.9, 1.85, 43.83], [0.78, 1.39, 43.58], [-1.21, 0.59, 42.87], [-7.24, 10.38, 42.89], [-6.57, 5.31, 42.93], [-8.56, 4.53, 42.23], [-4.88, 4.07, 41.99], [-6.91, 3.18, 41.26], [-1.96, 3.76, 41.26], [0.77, 1.41, 41.27], [3.2, 6.5, 40.55], [-10.99, 6.03, 40.31], [-8.51, 11.18, 39.6], [-7.84, 6.1, 39.62], [-4.94, 4.01, 39.65], [-6.92, 3.22, 38.95], [-3.24, 2.76, 38.71], [-0.81, 7.83, 37.99], [-0.32, 2.46, 37.99], [-11.0, 6.05, 37.99], [-8.57, 11.14, 37.28], [-7.12, 7.7, 37.04], [-9.1, 6.9, 36.36], [-6.11, 4.78, 36.45], [-3.32, 2.69, 36.4], [-0.92, 7.9, 35.73], [-1.68, 1.5, 35.39], [0.83, 6.53, 34.63], [-12.16, 7.13, 34.52], [-7.11, 7.76, 34.77], [-9.08, 6.91, 34.05], [-5.25, 6.38, 33.41], [-7.4, 5.69, 33.02], [-4.42, 3.52, 33.15], [-1.71, 1.48, 33.02], [0.81, 6.53, 32.4], [-0.01, 0.4, 32.1], [2.4, 5.27, 31.43], [-8.13, 8.54, 31.58], [-5.49, 6.55, 31.32], [-7.64, 5.85, 30.83], [-1.6, 8.06, 53.31], [-3.73, 7.33, 52.83], [-1.13, 5.39, 52.62], [1.91, 3.12, 52.67], [-0.0, 2.24, 51.93], [-9.77, 7.77, 51.68], [-11.79, 6.96, 51.05], [-9.14, 4.84, 50.92], [-1.88, 8.28, 51.16], [-3.99, 7.48, 50.68], [-0.26, 7.01, 50.1], [-2.27, 6.2, 49.42], [0.69, 4.0, 49.51], [-9.87, 7.86, 49.49], [-11.82, 7.02, 48.7], [-5.8, 9.59, 48.54], [-7.95, 8.77, 47.81], [-7.46, 3.4, 47.8], [-0.27, 7.0, 47.81], [-2.3, 6.13, 47.1], [1.38, 5.67, 46.85], [-0.61, 4.87, 46.15], [-11.11, 8.71, 46.16], [-5.98, 9.6, 46.2], [-7.96, 8.81, 45.5], [-4.28, 8.35, 45.26], [-6.31, 7.47, 44.53], [-1.36, 8.04, 44.53], [1.36, 5.69, 44.54], [-0.67, 4.83, 43.83], [3.01, 4.36, 43.58], [1.03, 3.56, 42.87], [-9.47, 7.4, 42.89], [-4.34, 8.29, 42.93], [-6.32, 7.5, 42.23], [-2.65, 7.04, 41.99], [-4.68, 6.16, 41.26], [0.28, 6.74, 41.26], [3.0, 4.38, 41.27], [0.97, 3.52, 40.55], [-8.75, 9.01, 40.31], [-10.74, 8.21, 39.6], [-5.6, 9.07, 39.62], [-2.71, 6.98, 39.65], [-4.69, 6.2, 38.95], [-1.01, 5.73, 38.71], [-3.04, 4.85, 37.99], [1.91, 5.43, 37.99], [-8.77, 9.03, 37.99], [-10.8, 8.16, 37.28], [-9.35, 4.72, 37.04], [-6.85, 9.91, 36.35], [-3.87, 7.75, 36.45], [-1.08, 5.69, 36.4], [-3.19, 4.96, 35.76], [0.54, 4.47, 35.42], [-1.48, 3.59, 34.67], [-9.87, 10.04, 34.72], [-9.27, 4.75, 34.73], [-6.9, 9.85, 34.06], [-7.63, 3.53, 33.54], [-5.17, 8.63, 33.05], [-2.23, 6.44, 33.19], [0.49, 4.41, 33.09], [-1.81, 3.86, 32.52], [2.15, 3.26, 32.2], [0.41, 2.27, 31.23], [-10.34, 5.58, 31.49], [-7.76, 3.64, 31.39], [-5.42, 8.88, 30.87]], "largest_force_eV_per_A": 0.073}, "notes_on_the_results": {"warnings": ["The slab of Bi₂O₂S carries a field, by which its levels are put 0.14 eV higher at the interface than in its middle. The values are less sure for that.", "Bi₂O₂S's bare levels, and so the dipole, are those of its partly filled plane, and may be far from a real surface's. So may the line-up, where the crystals hardly bond.", "The comparison with measurements had no search of the whole zone, and took every spin–orbit shift from r²SCAN, so it doesn't test how the edges of Te and Bi₂O₂S are found here."]}, "run_times": ["structure search with the learned potential PET-MAD and D3 (212 atoms): 464 s on 16 vCPUs (AMD EPYC).", "r²SCAN+rVV10 potentials and edges of a bulk crystal in our DFT code, 2 runs (3 to 10 atoms): 4 to 5 s each on 16 vCPUs (AMD EPYC).", "HSE06 band edges of a bulk crystal in our DFT code, 2 runs (3 to 10 atoms): 7 to 12 s each on 16 vCPUs (AMD EPYC).", "r²SCAN+rVV10 relaxation of a slab in our DFT code, 3 runs (72 to 212 atoms): 155 to 1,156 s each on 16 vCPUs (Intel Xeon).", "r²SCAN+rVV10 single point of a slab in our DFT code (212 atoms): 248 s on 60 vCPUs (Intel Xeon).", "r²SCAN+rVV10 single point of a slab in our DFT code, 2 runs (72 to 140 atoms): 68 to 180 s each on 16 vCPUs (Intel Xeon).", "HSE06 band edges of Te, at listed points and over the zone, in our DFT code (3 atoms): 18 s on 16 vCPUs (AMD EPYC).", "HSE06 band edges of Te over the zone, without and with spin–orbit coupling, each started from r²SCAN, in our DFT code (3 atoms): 130 s on 16 vCPUs (Intel Xeon).", "HSE06 band edges of Bi₂O₂S, at listed points and over the zone, in our DFT code (10 atoms): 16 s on 16 vCPUs (AMD EPYC).", "HSE06 band edges of Bi₂O₂S over the zone, without and with spin–orbit coupling, each started from r²SCAN, in our DFT code (10 atoms): 203 s on 16 vCPUs (Intel Xeon)."]}